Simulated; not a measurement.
{"material": "amorphous Sr₅₀Si₃₀Al₂₀ oxide", "family": "silicate, aluminate and oxynitride glasses", "design": {"Al": 20, "Mg": 0, "Sr": 50, "La": 0, "Y": 0, "Sc": 0, "Ta": 0, "Ti": 0, "nitrogen": 0}, "nominal_atomic_percent": {"Sr": 20.83, "Si": 12.5, "Al": 8.33, "O": 58.33}, "method": "One small cell of this glass, which a learned potential quenched from the melt. r²SCAN in the DFT code relaxed the atoms without spin, in a cell whose volume the potential had set, and HSE06 was run on the result. A gap lies between a cell's highest filled and lowest empty levels at Γ, so tail and defect states count. The formation energy is from the elements' crystals and O₂ and N₂ molecules, with no correction. The quench is many orders of magnitude faster than any real melt's, and the glass has no hydrogen or pores, so a deposited film may be denser or lighter. This composition may crystallise or unmix when it is really melted.", "check_against_measurements": "None of these values has been checked against measurements.", "atoms_in_the_cell": {"Al": 8, "O": 49, "Si": 10, "Sr": 17}, "shows_crystalline_order": false, "formation_energy_ev_per_atom": -3.168, "r2scan_gap_ev": 3.895, "hse06_gap_ev": 4.891, "relaxation": {"converged": true, "steps": 8, "energy_change_ev": -0.147, "largest_force_left_ev_per_angstrom": 0.042}, "structure_from_the_learned_potential": {"cubic_cell_side_angstrom": 10.818, "positions_angstrom": {"Al": [[0.976, 1.299, 2.232], [0.714, 1.677, 5.101], [9.3, 3.06, 0.705], [6.386, 10.701, 9.052], [3.224, 7.152, 6.875], [9.268, 0.734, 9.426], [3.962, 2.829, 3.021], [9.526, 5.458, 7.092]], "O": [[10.372, 9.416, 6.821], [5.632, 1.416, 9.523], [2.792, 6.875, 2.899], [0.112, 4.192, 7.292], [10.291, 1.885, 8.513], [4.878, 7.612, 7.141], [6.543, 1.596, 6.188], [2.515, 2.144, 2.329], [2.295, 8.347, 0.731], [5.318, 6.412, 3.83], [1.343, 10.596, 1.404], [8.486, 7.976, 3.558], [1.95, 8.354, 6.733], [10.01, 7.024, 10.355], [3.156, 6.21, 5.412], [8.456, 5.923, 8.526], [5.306, 10.104, 7.737], [4.674, 7.101, 1.09], [2.934, 10.608, 10.149], [0.589, 0.568, 3.782], [7.481, 6.207, 0.13], [0.791, 3.303, 4.478], [10.035, 5.804, 3.125], [10.76, 2.521, 1.508], [7.209, 8.594, 6.584], [3.509, 4.446, 3.587], [6.626, 3.619, 4.42], [0.038, 7.659, 4.853], [10.213, 10.175, 9.898], [7.994, 0.217, 8.33], [5.034, 9.388, 5.131], [6.73, 9.479, 10.255], [7.117, 0.99, 3.717], [4.848, 4.12, 7.171], [2.078, 1.277, 6.159], [4.596, 1.873, 4.378], [8.592, 3.746, 7.082], [9.985, 1.822, 5.968], [3.099, 5.936, 8.162], [3.962, 10.141, 1.881], [10.711, 6.822, 7.37], [9.561, 4.439, 10.419], [5.135, 4.824, 9.689], [8.887, 5.956, 5.472], [2.345, 5.716, 0.591], [8.056, 3.406, 1.827], [2.901, 3.445, 8.783], [8.53, 1.801, 10.573], [5.033, 2.883, 1.673]], "Si": [[0.344, 8.072, 6.404], [3.767, 6.031, 3.925], [5.641, 8.978, 6.584], [9.512, 6.894, 4.196], [4.051, 4.592, 8.527], [9.955, 2.843, 7.252], [3.086, 6.98, 1.246], [8.843, 5.911, 10.177], [2.752, 9.966, 0.801], [6.27, 2.043, 4.662]], "Sr": [[6.408, 5.599, 5.892], [6.059, 8.566, 2.941], [2.341, 3.992, 6.138], [1.252, 10.63, 8.242], [6.217, 4.96, 1.803], [10.448, 8.787, 1.111], [6.727, 1.241, 1.319], [1.169, 4.578, 2.462], [1.009, 5.418, 9.429], [5.655, 7.348, 9.766], [7.044, 3.31, 8.929], [8.335, 10.668, 5.737], [4.411, 1.543, 7.188], [9.062, 3.602, 4.007], [3.593, 2.131, 10.716], [3.099, 10.575, 4.203], [8.835, 8.567, 8.578]]}}, "structure_relaxed_by_dft": {"cubic_cell_side_angstrom": 10.818, "positions_angstrom": {"Al": [[1.03, 1.281, 2.199], [0.696, 1.664, 5.061], [9.361, 3.031, 0.676], [6.357, 10.65, 9.047], [3.179, 7.149, 6.87], [9.25, 0.735, 9.435], [3.996, 2.874, 3.043], [9.518, 5.438, 7.115]], "O": [[10.356, 9.443, 6.894], [5.602, 1.342, 9.56], [2.799, 6.94, 2.871], [0.14, 4.179, 7.299], [10.307, 1.87, 8.527], [4.832, 7.621, 7.118], [6.501, 1.779, 6.315], [2.592, 2.076, 2.385], [2.429, 8.335, 0.608], [5.27, 6.442, 3.892], [1.483, 10.52, 1.501], [8.347, 7.882, 3.587], [1.903, 8.354, 6.775], [10.003, 7.012, 10.346], [3.053, 6.246, 5.387], [8.441, 5.905, 8.533], [5.287, 10.134, 7.685], [4.726, 7.007, 1.113], [2.929, 10.685, 10.147], [0.522, 0.587, 3.729], [7.51, 6.116, 0.156], [0.764, 3.292, 4.433], [10.027, 5.821, 3.159], [0.074, 2.478, 1.35], [7.159, 8.599, 6.572], [3.458, 4.485, 3.577], [6.6, 3.743, 4.437], [10.747, 7.731, 4.885], [10.203, 10.186, 9.927], [7.969, 0.245, 8.337], [4.99, 9.42, 5.107], [6.758, 9.323, 10.09], [7.187, 1.16, 3.87], [4.774, 4.134, 7.062], [2.052, 1.257, 6.116], [4.62, 1.939, 4.426], [8.625, 3.732, 7.09], [10.0, 1.827, 5.983], [3.08, 5.922, 8.149], [4.108, 10.095, 1.803], [10.678, 6.819, 7.375], [9.633, 4.433, 10.424], [5.118, 4.714, 9.598], [8.874, 5.931, 5.5], [2.336, 5.711, 0.595], [8.196, 3.369, 1.893], [2.895, 3.396, 8.716], [8.504, 1.798, 10.58], [5.097, 2.958, 1.72]], "Si": [[0.295, 8.093, 6.438], [3.715, 6.064, 3.924], [5.595, 8.986, 6.554], [9.454, 6.89, 4.22], [4.02, 4.551, 8.445], [9.984, 2.837, 7.272], [3.128, 6.956, 1.225], [8.859, 5.87, 10.17], [2.86, 9.964, 0.766], [6.268, 2.179, 4.767]], "Sr": [[6.399, 5.7, 5.923], [5.986, 8.531, 2.91], [2.308, 3.984, 6.058], [1.231, 10.667, 8.265], [6.385, 4.973, 1.973], [10.574, 8.753, 1.061], [6.795, 1.33, 1.451], [1.114, 4.582, 2.441], [1.017, 5.406, 9.419], [5.665, 7.208, 9.761], [6.951, 3.15, 8.739], [8.286, 10.736, 5.834], [4.32, 1.492, 7.177], [9.056, 3.587, 4.117], [3.667, 2.222, 10.729], [3.091, 10.614, 4.067], [8.784, 8.564, 8.61]]}}, "run_times": ["a learned potential's quench at 7 K/ps in LAMMPS, 4 melts to a run, 4 runs (396 to 403 atoms): 2,318 to 2,342 s each on 4 vCPUs (Intel Xeon).", "a learned potential's quench of 6 small cells in LAMMPS (79 atoms): 168 s on 4 vCPUs (AMD EPYC).", "r²SCAN relaxation, 6 runs (77 to 84 atoms): 19 to 51 s each on 16 vCPUs (AMD EPYC, Intel Xeon).", "r²SCAN single point, 6 runs (77 to 84 atoms): 5 to 19 s each on 16 vCPUs (AMD EPYC, Intel Xeon).", "HSE06 single point, 6 runs (77 to 84 atoms): 14 to 30 s each on 16 vCPUs (AMD EPYC, Intel Xeon)."]}